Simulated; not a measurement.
{"formula": "BaAl2GeS6", "space_group": "P1", "property": "elastic stiffness", "method": {"name": "r²SCAN, from the stresses under strains of about 1% with the atoms relaxed, at 0 K", "program": "dft", "known_error": "In our tests of r²SCAN on semiconductors and insulators without moments, the bulk modulus was typically 6% from the measured one (167 crystals), and the shear modulus 4%, mostly too high (57)."}, "notes": ["The constants are the independent ones, in Voigt's notation, with x along a and y in the plane of a and b.", "The first three moduli are a polycrystal's, as Hill's means of Reuss's and Voigt's bounds, and they give the sound speeds and the Debye temperature. The hydrostatic bulk modulus is a single crystal's, in the limit of zero pressure. The minimum conductivity is Cahill's estimate of what vibrations alone would carry in the same solid fully disordered, at high temperature, and isn't the crystal's.", "An elastically stable crystal can still have unstable vibrations.", "The remaining notes are on the crystal's structure and ground state.", "The gap in r²SCAN is typically 20 to 30% too narrow, by our tests."], "structure": {"cell": {"a": 6.237, "b": 6.273, "c": 6.379, "alpha": 99.54, "beta": 102.23, "gamma": 99.3}, "sites": [["Ba", "1a", 0, 0, 0], ["Al", "1a", 0.2039, 0.4771, 0.5888], ["Al", "1a", 0.4669, 0.6142, 0.1742], ["Ge", "1a", 0.6193, 0.1909, 0.4481], ["S", "1a", 0.1377, 0.5661, 0.2599], ["S", "1a", 0.2957, 0.1409, 0.5404], ["S", "1a", 0.4289, 0.7396, 0.8628], ["S", "1a", 0.5686, 0.2819, 0.1229], ["S", "1a", 0.7464, 0.8777, 0.4145], ["S", "1a", 0.8879, 0.4154, 0.7156]], "relaxed_in": "r²SCAN", "starting_structure": "a guess, made by putting other elements into another crystal's structure, and relaxing or resizing it with learned potentials"}, "values": {"bulk_modulus_GPa": 35.8, "shear_modulus_GPa": 18.8, "young_modulus_GPa": 47.9, "poisson_ratio": 0.28, "elastically_stable": true, "elastic_constants_GPa": {"C11": 73.3, "C12": 21.2, "C13": 12.5, "C22": 70.4, "C23": 21.4, "C33": 71.5, "C44": 21.2, "C55": 12.1, "C66": 18.6, "C14": 4.6, "C15": -0.9, "C16": 5.4, "C24": 4.4, "C25": 2.2, "C26": -8.9, "C34": -3.3, "C35": 6.0, "C36": 1.7, "C45": 3.4, "C46": 1.6, "C56": 3.6}, "density_g_per_cm3": 3.22, "hydrostatic_bulk_modulus_GPa": 35.4, "bulk_modulus_bounds_GPa": [35.4, 36.2], "shear_modulus_bounds_GPa": [16.5, 21.1], "universal_anisotropy_index": 1.4, "bulk_over_shear_modulus": 1.91, "young_moduli_along_x_y_z_GPa": [61.0, 51.9, 59.6], "linear_compressibilities_along_x_y_z_per_TPa": [9.22, 8.88, 10.1], "longitudinal_sound_speed_km_per_s": 4.35, "transverse_sound_speed_km_per_s": 2.41, "mean_sound_speed_km_per_s": 2.69, "debye_temperature_K": 279, "minimum_lattice_thermal_conductivity_W_per_m_K": 0.62}, "ground_state": {"method": "r²SCAN", "program": "dft", "energy_above_hull_meV_per_atom": 6, "magnetic_order": "none"}, "run_times": {"this_property": ["r²SCAN relaxation in a fixed cell for the elastic constants, 13 runs (10 atoms, 96 k-points): from 19 s (5 steps) to 26 s (3 steps) on 16 vCPUs, summing to 5.0 min."]}}